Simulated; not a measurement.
{"subject": "Diffusion of the Mo interstitial along the coincidence interface of tetragonal MoSi2(110) with Ta-terminated WC-type TaN(0001)", "series": ["Interstitials diffusing along the coincidence interface of tetragonal MoSi2(110) with Ta-terminated WC-type TaN(0001), in which the moving element changes", "Diffusion of the Mo interstitial along interfaces of MoSi2 (C11b), in which the liner or cap changes"], "method": "Plane-wave PAW r²SCAN, at a cutoff of 510 eV, with no spin–orbit coupling, zero-point energy, tunnelling or entropy. The periodic cell has 135 sites and one defect, 9.0 Å from its images. Its size is fixed, as are the atoms at its second interface, 13.6 Å away through the MoSi2 and 11.1 Å on the other side. The perfect crystal's cell has 81 sites, and meshes that are about as dense. The perfect crystal's lowest form was also relaxed in r²SCAN in a cell of 432 sites. That changes its lowest energy by -0.38 eV in r²SCAN, -0.35 eV in PBEsol and -0.33 eV in RPBE, and the segregation energies count from there. The perfect crystal's barriers are still the smaller cell's. A learned potential proposed the defect's forms and the hops between them, some of several atoms at once, from 4.5 Å into the MoSi2, where heights are negative, to 1.0 Å beyond the interface. An optimiser of ours then relaxed on r²SCAN's forces the forms that might be lowest, and the forms and saddles of the lowest routes, aiming at 0.03 eV/Å, on 6 k-points and with a Gaussian smearing of 0.25 eV. Those runs had no spin. For some lesser hop it found only a path that stays under the route's top, and no saddle. Hops in which atoms pass from site to site in a ring round the cell, or that take an antisite about half its width from the rest of the defect, were left out. Each relaxed hop was traced from end to end, in steps that move no atom by more than about 1 Å, so a short one may have no points but its ends and its top. No frequencies were calculated. Each energy is a single point on 34 k-points, with a search for lower electronic states, extrapolated from a smearing of 0.15 eV. There the program solves a few k-points and interpolates to the rest, and the search's trials take a coarser mesh. The other methods are such single points on r²SCAN's deciding structures, on 34 k-points, scaled to their own volume of MoSi2: PBEsol (480 eV, lengths × 0.9978) and RPBE (480 eV, lengths × 1.0101). Lengths, charges and moments are r²SCAN's. A route is a chain of hops that carries the defect on without end, at least partly along the named direction, and its migration barrier is its highest point over that defect's lowest form. Forms with Mo on the other element's site, beside an extra atom of that, were sought too, and a barrier counts from one if it's lowest. Hops to them weren't sought systematically, though any that turned up count, and that atom wasn't followed away. The clean interface has the crystal's composition, and a strongly bound defect may mean that a real one doesn't. Each migration barrier counts from the lowest state in its own cell, so where the interface binds the mover it can have a higher one than the crystal and still carry more.", "known_errors": "In random cases without a gap, a second search, twice as hard and on another potential, changed the easiest direction's value by 0.03 eV on average (2% of the mean value), and by over 0.1 eV in 4 of 32, and the other direction's by 0.02 eV on average (1% of the mean value), and by over 0.1 eV in 3 of 32. In tests, mostly of metals' grain boundaries, a new search in a cell of about twice the area changed the easiest direction's value by 0.15 eV on average (8% of the mean value), and by over 0.1 eV in 7 of 12, and the other direction's by 0.13 eV on average (6% of the mean value), and by over 0.1 eV in 3 of 11. One ordered boundary or interface at 0 K isn't a real one, which is more disordered and has many routes. In MoSi2 and WSi2 a defect's energy can converge slowly with the cell's size. So a weak binding's sign may differ at a lower coverage. ", "lab_check": "This sort missed its lab check, of activation energies along wires' interfaces. Differences between liners or caps were off by 0.39 eV, or 128% of their measured size. Real liners and caps are often amorphous, and ours are crystals.", "clean_interface": {"method": "r²SCAN", "surface_cells_of_wire_and_partner": [4, 9], "angle_between_their_shortest_lattice_vectors_deg": 0.1, "wire_strain_percent": 0, "partner_principal_strains_percent": [2.8, 2.5], "wire_thickness_A": 13.6, "partner_thickness_A": 11.0, "wire_atoms_in_a_full_layer": 12, "wire_atoms_added_at_the_interface": 0, "wires_outer_layers": [{"atoms": 12, "spacing_from_the_partners_first_layer_A": 2.36}], "pairs_across_the_interface": {"Mo-N": {"shortest_A": 3.85}, "Mo-Ta": {"shortest_A": 2.56, "within_3.89_A": {"pairs_per_nm2": 24.0, "mean_A": 3.26}}, "Si-N": {"shortest_A": 3.72}, "Si-Ta": {"shortest_A": 2.53, "within_3.37_A": {"pairs_per_nm2": 25.4, "mean_A": 2.82}}}, "work_of_separation_J_m2": 4.58, "work_of_parting_one_layer_within_the_wire_J_m2": 3.77, "found_by": "learned potentials' searches over translations and the number of the wire's formula units, with the lowest forms relaxed in r²SCAN. The orientation and termination were chosen, and the interface was kept sharp."}, "doubts": ["Some of these results are doubtful; see the notes after them."], "in_the_perfect_crystal": [{"defect": "the Mo interstitial", "searched": {"PET-MAD": {"starts": 139, "forms": 4, "paths": 964}, "r²SCAN": {"forms": 5, "paths": 7, "further_tops_looked_at": 7}}, "forms": [{"form": "A", "atoms_between_sites": ["Mo", "Si"], "Mo_atom_farthest_off_a_site": {"neighbours_A": {"Si": [2.34, 2.35, 2.35, 2.38, 2.76], "Mo": [2.48, 2.48, 2.82]}, "next_atom_beyond_those_A": 3.3, "Voronoi_volume_A3": 13.0, "from_the_nearest_Mo_site_A": 2.22}, "host_atoms_well_off_their_sites": 2, "over_the_lowest_form_eV": {"r²SCAN": 0.0}}, {"form": "B", "antisites": ["Mo on Si"], "atoms_between_sites": ["Si", "Si"], "Mo_atom_farthest_off_a_site": {"neighbours_A": {"Si": [2.49, 2.56, 2.76, 2.76, 2.89, 2.89, 2.97], "Mo": [2.59, 2.59, 2.77, 2.77, 2.97]}, "next_atom_beyond_those_A": 3.24, "Voronoi_volume_A3": 14.7, "from_the_nearest_Mo_site_A": 2.32}, "host_atoms_well_off_their_sites": 2, "over_the_lowest_form_eV": {"r²SCAN": 0.96}}, {"form": "C", "antisites": ["Mo on Si"], "atoms_between_sites": ["Si"], "Mo_atom_farthest_off_a_site": {"neighbours_A": {"Mo": [2.57, 2.75, 2.75, 2.76, 2.76], "Si": [2.57, 2.58, 2.62, 2.63, 2.63, 2.63, 2.7, 3.21, 3.22]}, "next_atom_beyond_those_A": 4.05, "Voronoi_volume_A3": 13.3, "from_the_nearest_Mo_site_A": 2.49, "moment_muB": 0.65}, "host_atoms_well_off_their_sites": 2, "over_the_lowest_form_eV": {"r²SCAN": 0.97}}, {"form": "D", "atoms_between_sites": ["Mo", "Si", "Si"], "Mo_atom_farthest_off_a_site": {"neighbours_A": {"Si": [2.11, 2.11, 2.63, 2.63, 2.63, 2.63], "Mo": [2.49, 2.49]}, "next_atom_beyond_those_A": 3.17, "Voronoi_volume_A3": 12.2, "from_the_nearest_Mo_site_A": 2.26, "Bader_charge_e": -0.87}, "host_atoms_well_off_their_sites": 1, "over_the_lowest_form_eV": {"r²SCAN": 1.38}}], "main_hops": [{"hop": 1, "between_forms": ["A", "A"], "atoms_that_move_A": [["Si", 1.44], ["Si", 1.44], ["Mo", 1.35]], "Si_at_the_top": {"neighbours_A": {"Mo": [2.27, 2.42, 2.42, 2.51], "Si": [2.35, 2.35, 2.54, 2.74]}, "next_atom_beyond_those_A": 3.19, "Voronoi_volume_A3": 12.5, "Bader_charge_e": 0.15}, "top_over_its_two_ends_eV": {"r²SCAN": [0.81, 0.81]}, "top_over_the_lowest_form_eV": {"r²SCAN": 0.81}}, {"hop": 2, "between_forms": ["A", "A"], "atoms_that_move_A": [["Si", 1.93], ["Mo", 1.31]], "Si_at_the_top": {"neighbours_A": {"Mo": [2.12, 2.17], "Si": [2.25]}, "next_atom_beyond_those_A": 2.55, "Voronoi_volume_A3": 11.7, "Bader_charge_e": 0.57}, "top_over_its_two_ends_eV": {"r²SCAN": [1.39, 1.39]}, "top_over_the_lowest_form_eV": {"r²SCAN": 1.39}}], "lowest_route_in_any_direction": {"hops_in_a_repeat": 3, "repeat_A": 3.2, "highest_hop": 2, "migration_barrier_eV": {"r²SCAN": 1.39, "PBEsol": 1.23, "RPBE": 1.26}}}], "at_the_interface": [{"defect": "the Mo interstitial", "searched": {"PET-MAD": {"starts": 356, "forms": 104, "paths": 1629}, "r²SCAN": {"forms": 35, "paths": 22, "further_tops_looked_at": 37}}, "forms": [{"form": "A", "antisites": ["Mo on Si"], "atoms_between_sites": ["Si", "Si"], "Mo_atom_farthest_off_a_site": {"height_A": -0.79, "neighbours_A": {"Si": [2.5, 2.54, 2.64, 3.01], "Mo": [2.57, 2.63, 2.91, 3.06], "Ta": [2.59, 2.67, 3.07]}, "next_atom_beyond_those_A": 3.35, "Voronoi_volume_A3": 14.7, "from_the_nearest_Mo_site_A": 2.57}, "host_atoms_well_off_their_sites": 2, "over_the_lowest_form_eV": {"r²SCAN": 0.0}}, {"form": "B", "antisites": ["Mo on Si"], "atoms_between_sites": ["Si", "Si"], "Mo_atom_farthest_off_a_site": {"height_A": -0.83, "neighbours_A": {"Ta": [2.64, 2.78, 2.94], "Si": [2.68, 2.73, 2.74, 2.81, 3.07], "Mo": [2.7, 2.71, 2.88, 2.98]}, "next_atom_beyond_those_A": 3.5, "Voronoi_volume_A3": 15.7, "from_the_nearest_Mo_site_A": 2.56}, "host_atoms_well_off_their_sites": 3, "over_the_lowest_form_eV": {"r²SCAN": 0.15}}, {"form": "C", "antisites": ["Mo on Si"], "atoms_between_sites": ["Si"], "Mo_atom_farthest_off_a_site": {"height_A": -0.78, "neighbours_A": {"Si": [2.47, 2.55, 2.64], "Mo": [2.59, 2.61], "Ta": [2.59, 2.65]}, "next_atom_beyond_those_A": 2.93, "Voronoi_volume_A3": 14.7, "from_the_nearest_Mo_site_A": 2.55}, "host_atoms_well_off_their_sites": 2, "over_the_lowest_form_eV": {"r²SCAN": 0.16}}, {"form": "D", "antisites": ["Mo on Si"], "atoms_between_sites": ["Si", "Si"], "Mo_atom_farthest_off_a_site": {"height_A": -0.78, "neighbours_A": {"Si": [2.47, 2.55, 2.64], "Mo": [2.59, 2.61], "Ta": [2.59, 2.65]}, "next_atom_beyond_those_A": 2.93, "Voronoi_volume_A3": 14.7, "from_the_nearest_Mo_site_A": 2.55}, "host_atoms_well_off_their_sites": 2, "over_the_lowest_form_eV": {"r²SCAN": 0.16}}, {"form": "E", "antisites": ["Mo on Si"], "atoms_between_sites": ["Si", "Si"], "Mo_atom_farthest_off_a_site": {"height_A": -0.87, "neighbours_A": {"Mo": [2.65, 2.7, 2.89, 2.93], "Ta": [2.67, 2.7, 3.09], "Si": [2.69, 2.72, 2.74, 2.8, 3.04]}, "next_atom_beyond_those_A": 3.52, "Voronoi_volume_A3": 15.6, "from_the_nearest_Mo_site_A": 2.51}, "host_atoms_well_off_their_sites": 3, "over_the_lowest_form_eV": {"r²SCAN": 0.25}}, {"form": "F", "antisites": ["Mo on Si"], "atoms_between_sites": ["Si", "Si"], "Mo_atom_farthest_off_a_site": {"height_A": -0.9, "neighbours_A": {"Si": [2.5, 2.56, 2.67, 2.71, 3.03, 3.29], "Ta": [2.68, 2.83, 2.96], "Mo": [2.85, 2.86, 2.97, 3.06]}, "next_atom_beyond_those_A": 3.65, "Voronoi_volume_A3": 15.6, "from_the_nearest_Mo_site_A": 2.52, "Bader_charge_e": 0.13}, "host_atoms_well_off_their_sites": 2, "over_the_lowest_form_eV": {"r²SCAN": 0.29}}, {"form": "G", "atoms_between_sites": ["Mo", "Si"], "Mo_atom_farthest_off_a_site": {"height_A": -1.49, "neighbours_A": {"Si": [2.31, 2.36, 2.51, 2.56, 2.83], "Mo": [2.42, 2.72, 2.74]}, "next_atom_beyond_those_A": 3.16, "Voronoi_volume_A3": 14.0, "from_the_nearest_Mo_site_A": 1.88}, "host_atoms_well_off_their_sites": 2, "over_the_lowest_form_eV": {"r²SCAN": 0.37}}, {"form": "H", "antisites": ["Mo on Si"], "atoms_between_sites": ["Si", "Si"], "Mo_atom_farthest_off_a_site": {"height_A": -0.84, "neighbours_A": {"Si": [2.56, 2.59, 2.64, 2.9], "Mo": [2.6, 2.79, 2.86, 3.05], "Ta": [2.63, 2.74, 2.97]}, "next_atom_beyond_those_A": 3.39, "Voronoi_volume_A3": 15.2, "from_the_nearest_Mo_site_A": 2.62, "Bader_charge_e": 0.05}, "host_atoms_well_off_their_sites": 2, "over_the_lowest_form_eV": {"r²SCAN": 0.37}}, {"form": "I", "atoms_between_sites": ["Mo", "Si"], "Mo_atom_farthest_off_a_site": {"height_A": -1.24, "neighbours_A": {"Si": [2.25, 2.44, 2.54, 2.66, 2.79], "Mo": [2.39, 2.71]}, "next_atom_beyond_those_A": 2.97, "Voronoi_volume_A3": 13.9, "from_the_nearest_Mo_site_A": 2.02}, "host_atoms_well_off_their_sites": 2, "over_the_lowest_form_eV": {"r²SCAN": 0.41}}, {"form": "J", "atoms_between_sites": ["Mo", "Si"], "Mo_atom_farthest_off_a_site": {"height_A": -1.83, "neighbours_A": {"Si": [2.33, 2.37, 2.42, 2.49, 2.69], "Mo": [2.4, 2.51, 2.88]}, "next_atom_beyond_those_A": 3.23, "Voronoi_volume_A3": 13.3, "from_the_nearest_Mo_site_A": 1.95}, "host_atoms_well_off_their_sites": 2, "over_the_lowest_form_eV": {"r²SCAN": 0.64}}, {"form": "K", "atoms_between_sites": ["Mo", "Mo", "Si", "Si"], "Mo_atom_farthest_off_a_site": {"height_A": -1.02, "neighbours_A": {"Si": [2.35, 2.37, 2.62, 2.71, 2.94, 2.99], "Mo": [2.46, 2.93], "Ta": [2.56, 3.02]}, "next_atom_beyond_those_A": 3.45, "Voronoi_volume_A3": 14.3, "from_the_nearest_Mo_site_A": 1.28}, "host_atoms_well_off_their_sites": 2, "over_the_lowest_form_eV": {"r²SCAN": 0.95}}, {"form": "L", "atoms_between_sites": ["Mo", "Si", "Si"], "Mo_atom_farthest_off_a_site": {"height_A": -1.91, "neighbours_A": {"Si": [2.33, 2.36, 2.39, 2.41, 2.66], "Mo": [2.47, 2.48, 2.87]}, "next_atom_beyond_those_A": 3.21, "Voronoi_volume_A3": 12.9, "from_the_nearest_Mo_site_A": 2.19}, "host_atoms_well_off_their_sites": 2, "over_the_lowest_form_eV": {"r²SCAN": 1.37}}, {"form": "M", "atoms_between_sites": ["Mo", "Si"], "Mo_atom_farthest_off_a_site": {"height_A": -0.63, "neighbours_A": {"Ta": [2.34], "Si": [2.35, 2.42, 2.58], "Mo": [2.45]}, "next_atom_beyond_those_A": 2.88, "Voronoi_volume_A3": 14.5, "from_the_nearest_Mo_site_A": 2.21}, "host_atoms_well_off_their_sites": 2, "over_the_lowest_form_eV": {"r²SCAN": 1.66}}, {"form": "N", "atoms_between_sites": ["Mo", "Mo", "Si"], "Mo_atom_farthest_off_a_site": {"height_A": -1.94, "neighbours_A": {"Si": [2.29, 2.37, 2.38, 2.41, 2.65], "Mo": [2.48, 2.5, 2.87]}, "next_atom_beyond_those_A": 3.21, "Voronoi_volume_A3": 12.8, "from_the_nearest_Mo_site_A": 1.91}, "host_atoms_well_off_their_sites": 2, "over_the_lowest_form_eV": {"r²SCAN": 1.77}}, {"form": "O", "atoms_between_sites": ["Mo", "Si", "Si"], "Mo_atom_farthest_off_a_site": {"height_A": -1.97, "neighbours_A": {"Si": [2.21, 2.29, 2.45, 2.53, 2.79], "Mo": [2.42, 2.68]}, "next_atom_beyond_those_A": 2.9, "Voronoi_volume_A3": 13.1, "from_the_nearest_Mo_site_A": 1.88, "Bader_charge_e": -0.23}, "host_atoms_well_off_their_sites": 2, "over_the_lowest_form_eV": {"r²SCAN": 2.02}}], "main_hops": [{"hop": 1, "between_forms": ["I", "K"], "atoms_that_move_A": [["Mo", 1.05], ["Mo", 0.95], ["Si", 0.81]], "Mo_at_the_top": {"height_A": -1.03, "neighbours_A": {"Si": [2.31, 2.34, 2.6, 2.73], "Mo": [2.37, 2.84], "Ta": [2.63]}, "next_atom_beyond_those_A": 2.96, "Voronoi_volume_A3": 14.2}, "top_over_its_two_ends_eV": {"r²SCAN": [0.92, 0.38]}, "top_over_the_lowest_form_eV": {"r²SCAN": 1.33}}, {"hop": 2, "between_forms": ["L", "M"], "atoms_that_move_A": [["Si", 1.77], ["Mo", 1.47], ["Si", 0.92]], "Si_at_the_top": {"height_A": -0.98, "neighbours_A": {"Si": [2.18, 2.72], "Mo": [2.29, 2.34, 2.42], "Ta": [2.58]}, "next_atom_beyond_those_A": 2.82, "Voronoi_volume_A3": 13.1}, "top_over_its_two_ends_eV": {"r²SCAN": [1.02, 0.73]}, "top_over_the_lowest_form_eV": {"r²SCAN": 2.39}}, {"hop": 3, "between_forms": ["K", "N"], "atoms_that_move_A": [["Mo", 1.9], ["Mo", 1.61], ["Si", 1.14], ["Mo", 1.06], ["Si", 1.01], ["Si", 0.99], ["Si", 0.95], ["Si", 0.89], ["Si", 0.84]], "Mo_at_the_top": {"height_A": -2.0, "neighbours_A": {"Si": [2.27, 2.33, 2.36, 2.38, 2.82], "Mo": [2.52, 2.54, 2.7]}, "next_atom_beyond_those_A": 3.14, "Voronoi_volume_A3": 12.8, "Bader_charge_e": -0.27}, "top": "A saddle that converged only to 0.07 eV/Å.", "top_over_its_two_ends_eV": {"r²SCAN": [1.44, 0.63]}, "top_over_the_lowest_form_eV": {"r²SCAN": 2.39}}, {"hop": 4, "between_forms": ["M", "D"], "atoms_that_move_A": [["Si", 2.32], ["Mo", 2.04], ["Si", 1.55], ["Si", 1.38]], "Si_at_the_top": {"height_A": -1.71, "neighbours_A": {"Si": [2.3, 2.4, 2.45], "Mo": [2.38, 2.41, 2.52]}, "next_atom_beyond_those_A": 2.82, "Voronoi_volume_A3": 13.8, "Bader_charge_e": -0.02}, "top_over_its_two_ends_eV": {"r²SCAN": [0.91, 2.4]}, "top_over_the_lowest_form_eV": {"r²SCAN": 2.56}}, {"hop": 5, "between_forms": ["A", "G"], "atoms_that_move_A": [["Si", 2.8], ["Mo", 2.03]], "Si_at_the_top": {"height_A": -1.9, "neighbours_A": {"Si": [2.21, 2.33, 2.34], "Mo": [2.24, 2.31, 2.49, 2.5]}, "next_atom_beyond_those_A": 3.03, "Voronoi_volume_A3": 11.8}, "top_over_its_two_ends_eV": {"r²SCAN": [2.58, 2.21]}, "top_over_the_lowest_form_eV": {"r²SCAN": 2.58}}, {"hop": 6, "between_forms": ["J", "O"], "atoms_that_move_A": [["Si", 1.64], ["Mo", 1.34], ["Si", 0.99]], "Si_at_the_top": {"height_A": -0.31, "neighbours_A": {"Mo": [2.21, 2.42], "Si": [2.28], "Ta": [2.34, 2.38]}, "next_atom_beyond_those_A": 2.78, "Voronoi_volume_A3": 13.0, "Bader_charge_e": -0.56}, "top_over_its_two_ends_eV": {"r²SCAN": [2.04, 0.65]}, "top_over_the_lowest_form_eV": {"r²SCAN": 2.68}}, {"hop": 7, "between_forms": ["I", "N"], "atoms_that_move_A": [["Mo", 2.83], ["Si", 1.81], ["Mo", 1.8], ["Si", 1.17], ["Si", 1.13], ["Si", 0.94]], "Mo_at_the_top": {"height_A": -1.13, "neighbours_A": {"Mo": [2.32], "Si": [2.38, 2.45, 2.53, 2.65, 2.89], "Ta": [2.63]}, "next_atom_beyond_those_A": 2.98, "Voronoi_volume_A3": 14.1}, "top_over_its_two_ends_eV": {"r²SCAN": [2.43, 1.07]}, "top_over_the_lowest_form_eV": {"r²SCAN": 2.84}}], "lowest_route_along_[-111]": {"hops_in_a_repeat": 12, "repeat_A": {"[-111]": 9.03, "the normal to [-111]": 0.0}, "highest_hop": 6, "migration_barrier_eV": {"r²SCAN": 2.68, "PBEsol": 2.5, "RPBE": 2.41}}, "lowest_route_along_the_normal_to_[-111]": {"hops_in_a_repeat": 3, "repeat_A": {"[-111]": 4.5, "the normal to [-111]": 7.84}, "highest_hop": 7, "migration_barrier_eV": {"r²SCAN": 2.84, "PBEsol": 2.67, "RPBE": 2.56}}}], "result": {"in the perfect crystal": {"migration_barrier_eV": {"r²SCAN": 1.39, "PBEsol": 1.23, "RPBE": 1.26}}, "along [-111]": {"migration_barrier_eV": {"r²SCAN": 2.68, "PBEsol": 2.5, "RPBE": 2.41}}, "along the normal to [-111]": {"migration_barrier_eV": {"r²SCAN": 2.84, "PBEsol": 2.67, "RPBE": 2.56}}, "segregation_energy_eV_negative_if_bound": {"r²SCAN": -3.56, "PBEsol": -3.54, "RPBE": -3.33}, "easiest_top_over_the_lowest_state_in_the_perfect_crystal_eV": {"r²SCAN": -0.89, "PBEsol": -1.04, "RPBE": -0.93}, "easiest_direction_less_the_perfect_crystal_eV": {"r²SCAN": 1.29, "PBEsol": 1.27, "RPBE": 1.15}, "agreement": "The methods agree on the sign. In r²SCAN, PBEsol and RPBE the migration barrier is higher along the interface. They span 0.14 eV, or 11% of the largest.", "with_the_segregation_energy_counted": {"about": "That difference plus the segregation energy is the change in the activation energy of the flux that this defect carries, while it's dilute and in equilibrium with the perfect crystal. A strongly bound one soon fills its sites, and then gains less. Another defect may carry more.", "easiest_direction_less_the_perfect_crystal_eV": {"r²SCAN": -2.28, "PBEsol": -2.27, "RPBE": -2.19}, "agreement": "The methods agree on the sign. In r²SCAN, PBEsol and RPBE that flux has a lower activation energy along the interface. They span 0.09 eV, or 4% of the largest."}, "log10_rates": {"about": "The common logarithm of (kT/h) exp(−E/kT), per second, with that migration barrier as E. The prefactor is assumed, and entropies and correlation are left out, so it may be off by a few powers of ten. It's for a defect that is already there.", "at_100_C": {"easiest direction": {"r²SCAN": -23.3, "PBEsol": -20.9, "RPBE": -19.7, "spread": 3.6}, "perfect crystal": {"r²SCAN": -5.9, "PBEsol": -3.7, "RPBE": -4.1, "spread": 2.2}}, "at_400_C": {"easiest direction": {"r²SCAN": -6.9, "PBEsol": -5.6, "RPBE": -4.9, "spread": 2.0}, "perfect crystal": {"r²SCAN": 2.7, "PBEsol": 3.9, "RPBE": 3.7, "spread": 1.2}}}}, "structures": {"of": "the Mo interstitial, at the interface, relaxed in r²SCAN", "cell_A": [[9.0347, 0.0, 0.0], [4.4959, 7.8367, 0.0], [-0.1181, 0.2051, 24.6637]], "interface_at_z_A": 12.33, "symbols": "Si Si Si Si Si Si Si Si N N N N N N N N N Ta Ta Ta Ta Ta Ta Ta Ta Ta Mo Mo Mo Mo Si Si Si Si Si Si Si Si Si Si Si Si Si Si Si Si Si Si Si Si Si Si Si Si Si Si Si Si Si Si Si Si Si Si Si Si Si Si Si Si Ta Ta Ta Ta Ta Ta Ta Ta Ta N N N N N N N N N Ta Ta Ta Ta Ta Ta Ta Ta Ta N N N N N N N N N Ta Ta Ta Ta Ta Ta Ta Ta Ta Mo Mo Mo Mo Mo Mo Mo Mo Mo Mo Mo Mo Mo Mo Mo Mo Mo Mo Mo Mo Mo", "lowest_form_A": [[1.76, 1.58, 24.41], [8.51, 3.01, 24.38], [6.4, 1.42, 0.06], [4.11, 2.88, 24.4], [4.08, 5.66, 24.41], [10.72, 6.9, 24.38], [8.62, 5.54, 24.27], [6.46, 6.65, 0.06], [7.55, 7.9, 20.69], [6.04, 5.26, 20.69], [4.55, 2.67, 20.67], [4.52, 7.89, 20.7], [3.02, 5.26, 20.65], [1.53, 2.68, 20.65], [10.58, 7.89, 20.66], [9.0, 5.3, 20.58], [7.56, 2.65, 20.66], [9.07, 7.04, 22.06], [7.54, 4.37, 22.05], [6.1, 1.79, 22.21], [6.05, 6.99, 22.22], [4.49, 4.33, 22.14], [3.07, 1.87, 22.11], [12.07, 6.96, 22.11], [10.45, 4.49, 22.0], [9.12, 1.79, 22.11], [8.52, 0.36, 24.51], [4.01, 0.33, 24.52], [10.94, 4.19, 24.5], [6.29, 4.3, 24.5], [7.59, 7.33, 2.12], [0.8, 0.79, 2.05], [12.08, 7.32, 2.05], [5.29, 0.77, 2.12], [5.32, 3.41, 2.05], [3.06, 4.7, 2.02], [9.85, 3.4, 2.0], [7.58, 4.71, 2.04], [8.74, 5.36, 4.29], [6.44, 6.65, 4.32], [4.21, 5.36, 4.31], [10.97, 6.65, 4.28], [6.49, 1.45, 4.31], [4.2, 2.74, 4.3], [1.97, 1.45, 4.3], [8.73, 2.74, 4.31], [9.9, 3.4, 6.54], [7.6, 4.7, 6.54], [5.37, 3.4, 6.54], [3.1, 4.69, 6.52], [12.14, 7.32, 6.54], [5.35, 0.78, 6.57], [7.62, 7.32, 6.57], [0.85, 0.78, 6.54], [2.04, 1.39, 8.87], [8.71, 2.72, 8.73], [6.51, 1.43, 8.82], [4.27, 2.74, 8.8], [4.24, 5.35, 8.81], [11.01, 6.64, 8.74], [8.79, 5.37, 8.74], [6.47, 6.69, 8.83], [7.64, 7.44, 11.45], [1.09, 3.01, 10.67], [12.15, 7.31, 10.82], [5.44, 0.63, 11.15], [5.51, 3.41, 11.2], [3.07, 4.77, 11.18], [8.88, 4.03, 12.19], [7.5, 5.04, 10.81], [9.09, 6.88, 13.58], [6.96, 4.28, 13.47], [5.84, 1.73, 13.48], [5.96, 7.02, 13.66], [4.35, 4.36, 13.49], [2.94, 1.61, 13.59], [12.04, 7.06, 13.44], [10.79, 4.36, 13.55], [8.95, 1.87, 13.65], [7.48, 7.83, 15.06], [5.94, 5.29, 15.07], [4.44, 2.62, 15.0], [4.47, 7.9, 15.03], [3.02, 5.31, 15.03], [1.5, 2.65, 15.02], [10.5, 7.89, 14.98], [9.06, 5.31, 15.05], [7.43, 2.66, 15.01], [9.01, 7.01, 16.41], [7.51, 4.41, 16.37], [5.99, 1.78, 16.39], [5.99, 7.01, 16.45], [4.48, 4.4, 16.41], [2.99, 1.78, 16.42], [12.02, 7.03, 16.4], [10.52, 4.42, 16.39], [9.01, 1.8, 16.43], [7.5, 7.88, 17.86], [6.0, 5.27, 17.85], [4.51, 2.66, 17.84], [4.49, 7.88, 17.85], [3.0, 5.28, 17.83], [1.5, 2.66, 17.84], [10.53, 7.89, 17.83], [9.02, 5.27, 17.82], [7.51, 2.66, 17.83], [9.03, 7.02, 19.24], [7.52, 4.41, 19.23], [6.04, 1.79, 19.27], [6.02, 7.02, 19.3], [4.52, 4.4, 19.27], [3.02, 1.79, 19.27], [12.04, 7.01, 19.26], [10.54, 4.41, 19.23], [9.05, 1.79, 19.26], [5.29, 6.01, 2.08], [9.84, 6.0, 2.03], [3.07, 2.08, 2.06], [7.59, 2.11, 2.06], [6.47, 4.05, 4.29], [10.99, 4.05, 4.28], [4.22, 0.12, 4.31], [8.73, 0.14, 4.3], [7.62, 2.09, 6.54], [3.11, 2.09, 6.54], [9.87, 6.0, 6.52], [5.36, 6.0, 6.55], [8.78, 0.12, 8.74], [4.28, 0.14, 8.79], [11.05, 4.06, 8.74], [6.5, 4.05, 8.8], [5.32, 5.99, 11.08], [9.9, 5.99, 10.95], [3.3, 2.17, 11.05], [7.68, 2.04, 11.04], [5.34, 8.52, 11.54]], "top_of_the_easiest_route_A": [[1.76, 1.58, 24.41], [8.51, 3.01, 24.38], [6.4, 1.42, 0.06], [4.11, 2.88, 24.4], [4.08, 5.66, 24.41], [10.72, 6.9, 24.38], [8.62, 5.54, 24.27], [6.46, 6.65, 0.06], [7.55, 7.9, 20.69], [6.04, 5.26, 20.69], [4.55, 2.67, 20.67], [4.52, 7.89, 20.7], [3.02, 5.26, 20.65], [1.53, 2.68, 20.65], [10.58, 7.89, 20.66], [9.0, 5.3, 20.58], [7.56, 2.65, 20.66], [9.07, 7.04, 22.06], [7.54, 4.37, 22.05], [6.1, 1.79, 22.21], [6.05, 6.99, 22.22], [4.49, 4.33, 22.14], [3.07, 1.87, 22.11], [12.07, 6.96, 22.11], [10.45, 4.49, 22.0], [9.12, 1.79, 22.11], [8.52, 0.36, 24.51], [4.01, 0.33, 24.52], [10.94, 4.19, 24.5], [6.29, 4.3, 24.5], [7.58, 7.35, 2.1], [0.8, 0.81, 2.03], [12.08, 7.34, 2.04], [5.29, 0.79, 2.1], [5.32, 3.43, 2.04], [3.06, 4.72, 2.02], [9.86, 3.43, 1.99], [7.58, 4.73, 2.03], [8.74, 5.4, 4.29], [6.44, 6.69, 4.3], [4.21, 5.4, 4.31], [10.97, 6.69, 4.27], [6.5, 1.5, 4.28], [4.2, 2.79, 4.28], [1.97, 1.5, 4.27], [8.75, 2.8, 4.24], [9.91, 3.48, 6.54], [7.6, 4.76, 6.54], [5.38, 3.48, 6.53], [3.09, 4.77, 6.53], [12.16, 7.37, 6.52], [5.31, 0.83, 6.46], [7.58, 7.37, 6.51], [0.86, 0.85, 6.52], [2.02, 1.52, 8.87], [8.81, 2.84, 8.82], [6.71, 1.42, 8.38], [4.15, 2.9, 8.72], [4.25, 5.44, 8.85], [11.0, 6.73, 8.8], [8.76, 5.49, 8.75], [6.5, 6.74, 8.83], [7.45, 7.36, 11.48], [0.94, 0.91, 11.28], [12.09, 7.54, 10.92], [4.95, 0.47, 12.02], [5.69, 3.7, 11.48], [3.04, 4.93, 11.24], [9.94, 3.55, 11.04], [7.74, 4.87, 10.91], [8.96, 6.82, 13.76], [7.44, 4.4, 13.5], [5.99, 1.93, 13.6], [5.88, 7.0, 13.63], [4.37, 4.43, 13.54], [2.94, 1.61, 13.61], [11.94, 6.99, 13.48], [10.55, 4.33, 13.5], [8.97, 1.77, 13.58], [7.47, 7.8, 15.08], [5.95, 5.25, 15.01], [4.46, 2.63, 15.01], [4.44, 7.85, 15.03], [2.94, 5.25, 14.99], [1.49, 2.62, 15.01], [10.49, 7.84, 15.05], [8.98, 5.17, 15.05], [7.5, 2.63, 15.01], [9.0, 6.98, 16.47], [7.49, 4.36, 16.41], [5.99, 1.76, 16.42], [5.97, 6.98, 16.45], [4.48, 4.37, 16.41], [2.99, 1.76, 16.43], [12.0, 6.99, 16.41], [10.51, 4.36, 16.4], [9.01, 1.76, 16.42], [7.49, 7.87, 17.87], [6.0, 5.25, 17.85], [4.51, 2.64, 17.85], [4.49, 7.86, 17.86], [2.99, 5.26, 17.83], [1.49, 2.64, 17.84], [10.53, 7.87, 17.85], [9.01, 5.24, 17.83], [7.51, 2.63, 17.84], [9.02, 7.01, 19.26], [7.52, 4.39, 19.24], [6.04, 1.78, 19.28], [6.01, 7.01, 19.3], [4.51, 4.39, 19.27], [3.02, 1.78, 19.28], [12.04, 7.0, 19.26], [10.53, 4.39, 19.23], [9.05, 1.78, 19.27], [5.29, 6.03, 2.07], [9.84, 6.02, 2.02], [3.07, 2.11, 2.04], [7.6, 2.14, 2.05], [6.47, 4.1, 4.28], [10.99, 4.1, 4.27], [4.22, 0.17, 4.28], [8.74, 0.18, 4.28], [7.68, 2.18, 6.44], [3.1, 2.17, 6.51], [9.88, 6.07, 6.51], [5.35, 6.07, 6.54], [8.82, 0.21, 8.79], [4.2, 0.19, 8.62], [11.02, 4.16, 8.77], [6.51, 4.12, 8.81], [5.35, 6.12, 11.08], [9.89, 6.17, 10.99], [3.11, 2.34, 11.1], [7.84, 2.3, 11.12], [5.54, 1.68, 10.27]]}, "notes_on_the_results": {"doubts": ["For the Mo interstitial, at the interface: in this narrow cell its displaced atoms can form a row that closes on its own image, which is no lone defect. Such forms were set aside, with the hops whose proposed paths pass them, though one such form lies 1.28 eV lower in r²SCAN, at the relaxations' settings. ", "For the Mo interstitial, at the interface: at its highest point along the normal to [-111] the two sides have sheared by 0.4 Å, which one defect couldn't do to a wide interface, so that barrier may depend on the cell's width.", "For the Mo interstitial, at the interface: its lowest form has an atom on another element's site, and might come apart.", "For the Mo interstitial, at the interface: its route along [-111] passes a form with an atom on another element's site, and such routes weren't sought systematically.", "For the Mo interstitial, at the interface: its highest hop along the normal to [-111] moves 6 atoms at once, by 9.7 Å in all, in a cell only 9.0 Å wide, so its barrier may depend on that width."]}, "run_times": ["search for forms and paths on the learned potential PET-MAD, 2 runs (136 atoms): 2,625 to 7,684 s each on 16 vCPUs (AMD EPYC).", "r²SCAN relaxations of forms, paths and saddles in the DFT code, 150 runs (82 to 136 atoms): 121 to 11,639 s each on 8 vCPUs (AMD EPYC, AMD EPYC 9755, Intel Xeon, Intel Xeon 6975P-C).", "search for forms and paths on the learned potential PET-MAD, 28 runs (82 to 136 atoms): 17 to 2,710 s each on 8 vCPUs (AMD EPYC, Intel Xeon).", "r²SCAN single point, with a search for lower electronic states, in the DFT code, 24 runs (136 to 433 atoms): 42 to 97 s each on one H100.", "PBEsol stresses of the perfect crystal, for its lattice, in the DFT code (3 atoms): 20 s on 16 vCPUs (AMD EPYC).", "PBEsol single point, with a search for lower electronic states, in the DFT code, 5 runs (136 to 433 atoms): 19 to 35 s each on one H100.", "RPBE stresses of the perfect crystal, for its lattice, in the DFT code (3 atoms): 19 s on 16 vCPUs (AMD EPYC).", "RPBE single point, with a search for lower electronic states, in the DFT code, 5 runs (136 to 433 atoms): 26 to 33 s each on one H100.", "r²SCAN single point, with a search for lower electronic states, in the DFT code (135 atoms): 53 s on one H200.", "PBEsol single point, with a search for lower electronic states, in the DFT code (135 atoms): 27 s on one H200.", "RPBE single point, with a search for lower electronic states, in the DFT code (135 atoms): 31 s on one H200.", "r²SCAN single point, with a search for lower electronic states, in the DFT code, 9 runs (81 to 82 atoms): 231 to 1,080 s each on 8 vCPUs (AMD EPYC, AMD EPYC 9755).", "PBEsol single point, with a search for lower electronic states, in the DFT code, 5 runs (81 to 82 atoms): 78 to 863 s each on 8 vCPUs (AMD EPYC, Intel Xeon).", "RPBE single point, with a search for lower electronic states, in the DFT code, 5 runs (81 to 82 atoms): 89 to 262 s each on 8 vCPUs (AMD EPYC, AMD EPYC 9755, Intel Xeon).", "r²SCAN relaxation (82 atoms): 52 s on 8 vCPUs (AMD EPYC).", "rev-vdW-DF2 stresses of the perfect crystal, for its lattice, in the DFT code (3 atoms): 36 s on 16 vCPUs (Intel Xeon).", "rev-vdW-DF2 single point, with a search for lower electronic states, in the DFT code, 2 runs (81 to 82 atoms): 104 to 112 s each on 8 vCPUs (AMD EPYC).", "r²SCAN relaxation (433 atoms): 21 s on one H100.", "rev-vdW-DF2 single point, with a search for lower electronic states, in the DFT code, 2 runs (432 to 433 atoms): 34 to 39 s each on one H100."]}